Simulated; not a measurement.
{"formula": "BaVOF5", "space_group": "Pbcm", "property": "orbital make-up of the electronic states", "method": {"name": "r²SCAN, with Löwdin's projections of the states", "program": "our DFT code", "known_error": "In our tests on 61 crystals, our DFT code and VASP agreed within 0.05 eV on a centre and 1 point on a share nine times in ten, but another choice of orbitals often changes a share by 10 to 60% of itself, and typically moves a centre by 0.1 eV, or by 0.3 for an early metal's d and 0.7 for a metal's p."}, "notes": ["Our DFT code projects the states on free atoms' orbitals, made orthogonal by Löwdin's method, and our own script averages over energy, so counts and shares are approximate.", "A shell's centre is the mean energy of the middle 80% of its filled states, over all its element's atoms, and its marks are the means around their 10% and 90% points. Its count includes its share of the bonds, so a formally empty shell has one too.", "What a shell has below the lowest energy that is counted, as in the 2s bands of N, O and F, is left out, so its count can be short.", "Energies are from the valence-band top, and states are counted down to −12 eV, or −17 for Ba 5p. A shell may have gaps between its marks, so its centre is a mean and needn't be a level. Weight in a distant band can pull a mark far out, and the centre too.", "The shares of the highest filled and the lowest empty state are means over any states that are degenerate with them. Those within 0.3 eV can differ, since a flatter band nearby can outweigh that state.", "The rest of the states lies in shells that aren't named, such as most elements' outer s, or in no orbital, as between the atoms. Most metals' empty p shells aren't projected on, so their neighbours' counts and shares take in part of that weight.", "The empty d shell of Ba is projected on for the shares, and not for the counts.", "The d shell of Ba is wide enough to take in part of the neighbours' states, so its weight in the filled states can be too high.", "These states are calculated without spin–orbit coupling, which would split Ba 5p.", "The remaining notes are on the crystal's structure and ground state.", "In our tests on thirteen oxides of pentavalent V, the gap in r²SCAN was from 13% narrower than the measured one to 30% wider, and more often wider."], "values": {"filled_shells": {"Ba 5p": {"electrons_per_atom": 6.0, "centre_eV": -8.63, "lower_mark_eV": -8.8, "upper_mark_eV": -7.2}, "V 3d": {"electrons_per_atom": 2.7, "centre_eV": -3.01, "lower_mark_eV": -3.9, "upper_mark_eV": -0.9}, "O 2p": {"electrons_per_atom": 4.4, "centre_eV": -1.24, "lower_mark_eV": -3.0, "upper_mark_eV": -0.3}, "F 2p": {"electrons_per_atom": 5.6, "centre_eV": -1.96, "lower_mark_eV": -3.6, "upper_mark_eV": -0.3}}, "shares_within_0.3_eV_of_the_valence_band_top_percent": {"F 2p": 85, "O 2p": 10, "V 3d": 2, "Ba 5d": 1, "the rest": 3}, "shares_within_0.3_eV_of_the_conduction_band_bottom_percent": {"V 3d": 80, "F 2p": 17, "Ba 5d": 1, "the rest": 2}, "shares_of_the_highest_filled_state_percent": {"F 2p": 91, "O 2p": 1, "the rest": 7}, "shares_of_the_lowest_empty_state_percent": {"V 3d": 80, "F 2p": 17, "Ba 5d": 1, "the rest": 2}}, "structure": {"cell": {"a": 4.912, "b": 9.935, "c": 9.81}, "sites": [["Ba", "4c", -0.0149, 0.25, 0], ["V", "4d", 0.4073, 0.5506, 0.25], ["O", "4d", 0.3494, 0.9476, 0.25], ["F", "4d", 0.0769, 0.6843, 0.25], ["F", "8e", 0.1979, 0.0268, 0.6157], ["F", "8e", 0.4728, 0.1683, 0.1179]], "relaxed_in": "r²SCAN", "starting_structure": "a guess, made by putting other elements into another crystal's structure, and relaxing or resizing it with learned potentials"}, "ground_state": {"method": "r²SCAN", "program": "our DFT code", "energy_above_hull_meV_per_atom": 0, "magnetic_order": "none"}, "notes_on_the_results": {"notes": ["The highest energy at which Ba 5p holds most of the states is −8.17 eV, and the next band begins 4.00 eV above that."]}, "run_times": {"this_property": ["Our DFT code, r²SCAN single point with density of states, 2 runs (32 atoms, 45 k-points, 396-point k-mesh for the density of states): 52 to 53 s each on 16 vCPUs (AMD EPYC).", "Of these, the runs added for the analysis of the shells (methods run: r²SCAN) used 14 vCPU-minutes.", "Of these, the runs added for the analysis of the band edges (methods run: r²SCAN) used 14 vCPU-minutes.", "A calculation may also rest on runs that weren't added for it."]}}